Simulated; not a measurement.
{"reaction": "SiCl(CH3)3 + SiF2 → CH3Si(CH3)2SiClF2", "what": "Insertion in the gas: SiF2 inserts into the Si–Cl bond.", "about": "One reaction of two uncharged molecules in the gas. The first is a precursor for atomic layer or chemical vapour deposition, a fragment of one or the product of its earlier exchanges, and the other a co-reactant, etchant, by-product or radical that it may meet. Such reactions run where doses overlap, and are only analogues of those on a surface. The reaction was listed by rule, so the same pair may react faster in another way, and its molecules may never have been made. Each is taken as a monomer, though some, such as BH3 and many of Al's, dimerise. Formulas show which atoms are joined, and no multiple bonds.", "method": {"program": "PySCF 2.15.1, in Gaussian basis sets with density fitting. Elements beyond Kr have scalar-relativistic core potentials, and lighter ones no relativity.", "search": "The learned potential OrbMol-v2 searched each molecule's shapes, conformers and spins. It sought the path from random guesses with the bonds half made, and by drawing the free molecules together, and followed each saddle down on both sides. Isomers of one complex are taken to interconvert freely.", "structures": "The lowest few forms of each molecule and the lowest path's saddles were relaxed in ωB97X-D3(BJ), in def2-TZVP with def2-SVP on C and H. So were that path's intermediates, and the reactants' complex and the deepest one where the potential binds them by over 34 kJ/mol, in one whole spin. That functional also gave the harmonic vibrations (by finite differences), the dipoles, the Mayer bond orders and the Hirshfeld charges, whose free atoms are spherical, spin-restricted Hartree–Fock ones.", "energies": "Single points on those structures in def2-TZVPD, with no counterpoise correction. ωB97M-V is the main method, and each molecule has the spin that is lowest in it. Open shells are unrestricted, and so is a singlet saddle, pair's complex or molecule with a partly filled d shell, where ωB97X-D3(BJ) finds that lower. Those states were tested for stability only in that functional, from which the others start. The d⁰ molecules of Cr, Ru and Os were tested too, unless a doubt says otherwise, but are taken as open shells only where all four functionals prefer that by 8 kJ/mol or more, since exact exchange favours it. Other singlet molecules are restricted and untested. r²SCAN has no exact exchange, and usually puts barriers too low. Spin–orbit coupling is left out, but for the levels of free O, OH and halogen atoms, which are from separate first-order PBE0 runs in our DFT code.", "CCSD(T)": "On restricted Hartree–Fock orbitals with a frozen core, in def2-TZVPP, plus MP2's change on going to def2-QZVPP. It isn't extrapolated to a complete basis. Transition metals' outer s and p shells, and the d shells of Ga to Br and In to I, are correlated in these valence bases with no counterpoise correction, which overbinds their saddles and complexes (by up to 26 kJ/mol, or 39%, in a few tests in MP2).", "thermal_terms": "Ideal gases at 1 bar, of rigid rotors with unscaled harmonic vibrations, each in one conformer. The entropy of modes under about 100 cm⁻¹ is damped by Grimme's formula. All the methods share these terms.", "rates": "Transition-state theory from the free reactants over each saddle, with Eckart's tunnelling. That is in series with their meeting, as hard spheres 5 Å across, and with the products' parting, by detailed balance with such a meeting (or for a single product, with its falling apart at kT/h). They're forward rates, in the limit of high pressure, with any complex in a steady state. An error of 10 kJ/mol changes one eightfold at 300 °C. The shared entropies' error can be tenfold too, and isn't in the spread."}, "known_errors": ["Against measurements on small molecules, ωB97M-V missed three of our five marks. Its reaction enthalpies are off by 7 kJ/mol on average (8%) in 27 cases with no transition metal, which passed, and by 20 (24%) in 14 with one, which missed. Its 16 rates of abstraction are off threefold on average, which passed. Its 12 other rates are off twentyfold, and their changes between like cases by 106%, which missed. The worst are its only two of transition metals: Ti(NMe2)4 with NH3 is ten million times too slow, for no known reason, and Fe(CO)4 with H2, which changes spin, 20,000 times too fast. Its 20 activation energies are off by 7 kJ/mol (42%), which missed. In that order CCSD(T), which lacks that Ti case, is off by 6%, 16%, elevenfold, eightfold and 21%. Four more cases have no calculated rate. Nearly all the rates are of silanes and germanes, and none is of Mo, W, Ru, Rh or Ir, nor of an exchange between centres, a silylation, an addition to an oxo or a transfer of O.", "In 47 random cases with a rate, most of them small, a separate search from other random starts gave one over ten times higher in 1 (2%), by 300,000 times, and over ten times lower in 2.", "DFT refines only the potential's lowest saddle for a stage, unless that fails. "], "molecules": {"SiCl(CH3)3": {"spin": "singlet", "reacting_bonds": ["Si–Cl 2.08 Å, order 1.09"], "charges_e": ["Si +0.39"], "dipole_D": 2.32, "symmetry_number": 3}, "SiF2": {"spin": "singlet", "dipole_D": 1.09, "symmetry_number": 2}, "CH3Si(CH3)2SiClF2": {"spin": "singlet", "reacting_bonds": ["Si–Si 2.32 Å, order 0.90", "Si–Cl 2.05 Å, order 1.17"], "charges_e": ["Si +0.30", "Si +0.39"], "dipole_D": 3.38, "symmetry_number": 1}}, "the_parted_bond_in_the_product": "Si–Cl 3.61 Å, order 0.02", "reaction_enthalpy_at_298_K_kJ_mol": {"ωB97M-V": -106.7, "PW6B95-D3(BJ)": -122.3, "PBE0-D3(BJ)": -139.1, "r²SCAN-D4": -142.4, "CCSD(T)": -121.1, "range": "35.7 kJ/mol, 28% of their mean size", "signs": "agree"}, "of_which_zero_point_kJ_mol": 7.1, "reaction_entropy_at_298_K_J_mol_K": -158.1, "ωB97M-V_reaction_free_energy_at_1_bar_kJ_mol": {"100 °C": -46.8, "200 °C": -29.9, "300 °C": -13.1, "400 °C": 3.7}, "paths": [{"whole_spin": "singlet", "tries": 128, "path": "The lowest found. A lower one may exist.", "stages": [{"saddle_between": "the reactants' complex and the product, by descents on the potential, whose saddle is like this one", "imaginary_mode_cm-1": "249i", "enthalpy_over_the_free_reactants_at_298_K_kJ_mol": {"ωB97M-V": 71.5, "PW6B95-D3(BJ)": 56.7, "PBE0-D3(BJ)": 47.0, "r²SCAN-D4": 43.3, "CCSD(T)": 73.7, "range": "30.4 kJ/mol, 52% of their mean size", "signs": "agree"}, "of_which_zero_point_kJ_mol": 4.7, "entropy_at_298_K_J_mol_K": -171.5, "parting": ["Si–Cl 2.42 Å, order 0.54"], "forming": ["Si–Si 2.59 Å, order 0.64", "Si–Cl 2.29 Å, order 0.69"], "charge_on_the_first_reactants_atoms_e": 0.1, "structure_Å": "C 0.00 0.00 0.00; H -1.02 -0.11 -0.40; H 0.41 -1.01 0.18; H 0.62 0.49 -0.77; Si 0.03 0.93 1.63; C 1.83 1.10 2.10; H 1.94 1.22 3.18; H 2.27 1.97 1.60; H 2.39 0.21 1.76; C -1.13 0.03 2.77; H -1.10 -1.06 2.55; H -0.88 0.21 3.82; H -2.17 0.37 2.60; Cl -0.92 2.83 0.47; F 0.30 4.58 2.59; Si -0.56 3.22 2.69; F -2.02 3.74 3.11"}]}], "rates": {"°C": [100, 200, 300, 400], "log10_rate_constant_cm3_per_molecule_and_s": {"ωB97M-V": [-25.4, -23.2, -21.7, -20.7], "PW6B95-D3(BJ)": [-23.4, -21.6, -20.4, -19.5], "PBE0-D3(BJ)": [-22.0, -20.5, -19.5, -18.7], "r²SCAN-D4": [-21.5, -20.1, -19.1, -18.5], "CCSD(T)": [-25.7, -23.4, -21.9, -20.8], "range": [4.2, 3.3, 2.8, 2.3]}, "ωB97M-V_log10_chance_per_collision": [-16.0, -13.8, -12.3, -11.3], "ωB97M-V_limited_at_300_°C_by": "a saddle", "ωB97M-V_tunnelling_factor_at_the_highest_saddle": [1.0, 1.0, 1.0, 1.0]}, "doubts": ["A single product has to lose its energy in collisions, so at a reactor's low pressure the rate can be far lower, or the product may fall apart in another way."], "run_times": ["search over shapes, conformers and spins, with the learned potential OrbMol-v2, 3 runs (3 to 17 atoms): 10 to 30 s each on 4 vCPUs (AMD EPYC).", "ωB97X-D3(BJ) relaxations and vibrations, and single points in four functionals, in PySCF, 2 runs (14 to 17 atoms): 279 to 1,178 s each on 8 vCPUs (AMD EPYC, Intel Xeon).", "ωB97X-D3(BJ) relaxations and vibrations, and single points in four functionals, in PySCF (3 atoms): 40 s on 4 vCPUs (AMD EPYC).", "search for a reaction's path, with the learned potential OrbMol-v2, 2 runs (17 atoms): 227 to 364 s each on 16 vCPUs (AMD EPYC, Intel Xeon).", "ωB97X-D3(BJ) saddle search and vibrations, and single points in four functionals, in PySCF (17 atoms): 1,169 s on 8 vCPUs (AMD EPYC).", "CCSD(T) in a triple-zeta basis, and MP2 in that and a quadruple-zeta one, in PySCF, 2 runs (17 atoms): 2,368 to 2,780 s each on 32 vCPUs (AMD EPYC).", "CCSD(T) in a triple-zeta basis, and MP2 in that and a quadruple-zeta one, in PySCF (14 atoms): 504 s on 16 vCPUs (AMD EPYC).", "CCSD(T) in a triple-zeta basis, and MP2 in that and a quadruple-zeta one, in PySCF (3 atoms): 43 s on 4 vCPUs (AMD EPYC)."]}